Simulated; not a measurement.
{"material": "Fd-3m NdMg₂(100) on Pbam PbZrO₃(001)", "family": "metals on semiconductors and insulators", "design": {"substrate": "PbZrO3", "film": "NdMg2", "fit": 1}, "method": "One abrupt interface between two stoichiometric slabs in vacuum, at 0 K, with the film strained to the substrate. Indices are on the axes of each space group's standard setting. Each crystal was relaxed beforehand in r²SCAN+rVV10 in VASP. The learned potential PET-MAD ranked its faces and endings, and with D3 chose the arrangement, and but for magnetic metals and some other magnets set the film's thinning and inner displacements and each slab's far face, which DFT holds as they are. r²SCAN+rVV10 in our DFT code (PAW, 480 eV, dipole correction) relaxed up to 6 Å on each side of the interface, and the same atoms of each slab alone, for up to three pairs of endings. The values are those of the pair with the highest work of separation less the cost of its two cuts, which is the potential's less what the bare slabs gain in DFT. Band edges are those of the unstrained bulk crystals in HSE06, plus any spin–orbit shift from r²SCAN in VASP, lined up by the atoms' potentials in each slab's middle, and followed to the interface along any field there.", "check_against_measurements": {"summary": "The barriers were compared with published measurements on 249 pairs, whatever face was measured and with a pair's two barriers related by its measured gap, and were 0.45 eV off for electrons and 0.53 for holes (root mean square), with the largest misses on wide gaps. Their differences between two substrates under one metal beat predicting none, though for electrons only narrowly without the gaps of over 5 eV, but those between two metals on one substrate didn't: they were 0.44 eV off against 0.38, though 70% of those measured at 0.2 eV or more had the right sign. The works were compared with those of 62 pairs, mostly from liquid drops on ceramics or glass and then raised by 28% (the median by which the solid metals' calculated surface energies exceed their liquids' measured surface tensions), and were 0.76 J/m² too high on average, most of all on nitrides, SiC and diamond, and their differences were worse than predicting none (1.04 against 0.54 J/m²). The dipole is unchecked. Where two metals' barriers were calculated to differ by 0.65 eV or more, the measured difference was typically a third of that, so a ranking of metals is the calculation's, and may not hold in real contacts. The 25 electron barriers that were calculated at 0.6 eV or less, with 1.5 eV or more for holes, were 0.5 eV too low on average. About a fifth of the library was added after this comparison: most of its magnets, ordered alloys and semimetals, every crystal of over 24 atoms, and those with Pr, Nd or a noble gas. Eleven electron barriers with those metals, seven of them Cr's, were then 0.77 eV off, or 0.43 without Cr on BN, which was 2.2 eV too low. Three more were stopped unfinished.", "properties": {"electron barrier": {"bar": "missed, with an error in a change of substrate of 0.63 eV, against a bar of 0.40 and 1.31 for predicting no change", "least_change_taken_as_resolved": "0.65 eV"}, "hole barrier": {"bar": "missed, with an error in a change of substrate of 0.80 eV, against a bar of 0.40 and 1.71 for predicting no change", "least_change_taken_as_resolved": "0.8 eV"}}, "failed": {"a barrier's change between two metals on one substrate": "an error of 0.44 eV, against a bar of 0.40 and 0.38 for predicting no change", "work of separation": "an error in a change of 1.04 J/m², against a bar of 0.45 and 0.54 for predicting no change"}}, "known_limit": "Against measurements of liquid metals on crystals with a gap, this method's works of separation did worse than predicting no change. They are those of ideal, clean faces, and can be many times the measured ones, above all on diamond, SiC and nitrides.", "warnings": ["The 4f electrons of Nd are held in the core, as for a trivalent atom, by pslibrary's PAW files with an added f projector that was set by agreement with VASP.", "Only those faces of PbZrO₃ that have small cells were tried, so it may have one of lower energy.", "Nothing tests how far the two crystals would react in time, or whether this interface could be grown. Other faces, endings or oxygen contents can give very different values."], "caution": "Some of these results are doubtful; see the notes after them.", "substrate": {"formula": "PbZrO3", "space_group": "Pbam", "lattice_lengths_A": [5.88, 11.804, 8.193], "face": "(001)", "cells_in_the_ending": 1, "outer_planes_before_relaxing": "Zr₄O₄, O₄ at 0.5 Å, Pb₄O₄ at 2.3 Å", "on_the_relaxed_bare_face": "each element's outermost atom lies at a depth of 0.0 Å for O, 0.4 Å for Zr and 2.1 Å for Pb", "hse06_gap_eV": 3.53, "r2scan_rvv10_gap_without_spin_orbit_coupling_eV": 3.12, "spin_orbit_coupling_included": true, "bare_ionisation_energy_eV": 5.78, "bare_electron_affinity_eV": 2.25}, "film": {"formula": "NdMg2", "space_group": "Fd-3m", "lattice_lengths_A": [8.653, 8.653, 8.653], "face": "(100)", "cells_in_the_ending": 1, "outer_planes_before_relaxing": "Mg₂, Nd at 1.1 Å, Mg₂ at 2.2 Å", "on_the_relaxed_bare_face": "each element's outermost atom lies at a depth of 0.0 Å for Mg and 1.1 Å for Nd", "note": "The lattice lengths are the unstrained crystal's, and the bare levels the strained film's.", "bare_work_function_eV": 3.69}, "fit": "2 cells of NdMg₂(100) on 1 of PbZrO₃(001), with [011] along [100], in 69.4 Å² and 156 atoms; the film is strained by −3.5% and −3.9% in the plane and +2.5% along its normal", "values": {"electron_barrier_eV": -0.0, "hole_barrier_eV": 3.54, "work_of_separation_J_per_m2": 2.07, "shortest_distance_across_A": 2.11, "interface_dipole_eV": 1.44}, "standard_errors": {}, "definitions": {"electron_barrier_eV": "The substrate's conduction edge less the Fermi level.", "hole_barrier_eV": "The Fermi level less the substrate's valence edge.", "work_of_separation_J_per_m2": "The energy to part the interface into two relaxed slabs, with the film still strained.", "shortest_distance_across_A": "The shortest distance between an atom of the substrate and one of the film.", "interface_dipole_eV": "How far joining raises the film's levels against the substrate's, from where a common vacuum level puts them."}, "search": ["the learned potential PET-MAD, with D3's dispersion, relaxed 72 placings of 9 pairs of endings, and has a work of separation of 2.09 J/m² for this one", "PbZrO₃ ends, before relaxing and in one cell of its face, in Zr₄O₄, O₄ at 0.5 Å, Pb₄O₄ at 2.3 Å", "NdMg₂ ends, before relaxing and in one cell of its face, in Mg₂, Nd at 1.1 Å, Mg₂ at 2.2 Å", "the potential has no spin, and was given La in place of Nd"], "other_endings": ["in the same DFT with NdMg₂ ending in Mg, Nd at 1.1 Å, Mg₂ at 2.2 Å (the cut goes through a plane of Mg₂, and leaves it partly filled, with Mg), which ranks 0.33 J/m² behind: electron barrier −0.20 eV, hole barrier 3.73 eV, dipole +1.24 eV and work of separation 1.78 J/m², with a bare work function of 3.29 eV for NdMg₂ and Mg–O nearest across (its joined cell's furthest atom, of O, moved 0.90 Å; less sure, for charge in r²SCAN's own bands, a negative barrier and a rearranged bare slab)", "in the same DFT with PbZrO₃ ending in O₄, Zr₄O₄ at 0.5 Å, Pb₄O₄ at 2.4 Å and NdMg₂ ending in Mg, Nd at 1.1 Å, Mg₂ at 2.2 Å (the cut goes through a plane of Mg₂, and leaves it partly filled, with Mg), which ranks 0.36 J/m² behind: electron barrier −0.19 eV, hole barrier 3.73 eV, dipole +1.20 eV and work of separation 1.75 J/m², with a bare ionisation energy of 5.81 eV for PbZrO₃, a bare work function of 3.29 eV for NdMg₂ and Mg–O nearest across (its joined cell's furthest atom, of O, moved 0.84 Å; less sure, for charge in r²SCAN's own bands, a negative barrier and a rearranged bare slab)"], "bonding": "shortest distance across 2.11 Å (Mg–O, the film's atom first); contacts within 1.17 times their covalent radii and 0.7 Å of both atoms' shortest: Mg–O 10.1 per nm² at 2.11–2.32 Å, Nd–O 11.5 per nm² at 2.43–2.64 Å, Mg–Zr 1.4 per nm² at 3.65 Å", "structure": {"cell_A": [[5.88, 0.0, 0.0], [0.0, 11.804, 0.0], [0.0, 0.0, 50.4]], "symbols": "Pb Pb Pb Pb O O O O O O O O Zr Zr Zr Zr O O O O Pb Pb Pb Pb O O O O O O O O Zr Zr Zr Zr O O O O Pb Pb Pb Pb O O O O O O O O Zr Zr Zr Zr O O O O Pb Pb Pb Pb O O O O O O O O Zr Zr Zr Zr O O O O Pb Pb Pb Pb O O O O O O O O Zr Zr Zr Zr O O O O Pb Pb Pb Pb O O O O O O O O Zr Zr Zr Zr O O O O Nd Mg Mg Nd Mg Mg Nd Mg Mg Nd Mg Mg Nd Mg Mg Nd Mg Mg Nd Mg Mg Nd Mg Mg Nd Mg Mg Nd Mg Mg Nd Mg Mg Nd Mg Mg", "substrate_atoms": 120, "positions_from_the_learned_potential_A": [[1.12, 1.36, 6.95], [4.75, 10.45, 6.96], [4.07, 4.54, 6.96], [1.8, 7.26, 6.97], [1.06, 10.87, 7.09], [4.81, 0.95, 7.09], [4.0, 6.84, 7.09], [1.88, 4.95, 7.09], [0.33, 2.7, 8.77], [5.56, 9.1, 8.76], [2.61, 8.61, 8.77], [3.27, 3.2, 8.77], [1.44, 4.42, 9.06], [4.43, 7.38, 9.05], [1.5, 10.32, 9.06], [4.38, 1.48, 9.06], [5.88, 5.9, 9.12], [2.94, 11.8, 9.13], [5.88, 11.8, 9.59], [2.94, 5.9, 9.59], [1.17, 1.44, 11.13], [4.7, 10.37, 11.13], [4.11, 4.47, 11.13], [1.76, 7.35, 11.13], [1.34, 9.96, 11.12], [4.55, 1.85, 11.12], [4.27, 7.75, 11.12], [1.61, 4.05, 11.12], [0.0, 0.0, 12.78], [2.94, 5.9, 12.78], [0.0, 5.9, 12.99], [2.94, 0.0, 12.99], [4.46, 7.37, 13.17], [1.42, 4.43, 13.17], [4.36, 1.47, 13.17], [1.52, 10.34, 13.17], [5.7, 8.99, 13.43], [0.18, 2.82, 13.43], [3.12, 3.09, 13.43], [2.76, 8.72, 13.43], [1.23, 1.52, 15.22], [4.65, 10.28, 15.22], [4.17, 4.38, 15.22], [1.71, 7.42, 15.22], [1.18, 10.69, 15.22], [4.7, 1.11, 15.22], [4.12, 7.01, 15.22], [1.76, 4.79, 15.22], [0.18, 2.82, 17.01], [5.7, 8.99, 17.01], [2.76, 8.72, 17.01], [3.12, 3.09, 17.01], [1.42, 4.43, 17.27], [4.46, 7.37, 17.27], [1.52, 10.34, 17.27], [4.36, 1.47, 17.27], [0.0, 5.9, 17.45], [2.94, 0.0, 17.45], [0.0, 0.0, 17.66], [2.94, 5.9, 17.66], [1.19, 1.45, 19.32], [4.69, 10.35, 19.32], [4.13, 4.45, 19.32], [1.75, 7.35, 19.32], [1.32, 9.95, 19.32], [4.56, 1.86, 19.32], [4.26, 7.76, 19.32], [1.62, 4.04, 19.32], [0.0, 0.0, 20.97], [2.94, 5.9, 20.97], [0.0, 5.9, 21.18], [2.94, 0.0, 21.18], [4.46, 7.37, 21.36], [1.42, 4.43, 21.36], [4.36, 1.47, 21.36], [1.52, 10.34, 21.36], [5.7, 8.99, 21.63], [0.18, 2.82, 21.63], [3.12, 3.09, 21.63], [2.76, 8.72, 21.63], [1.23, 1.52, 23.41], [4.65, 10.28, 23.41], [4.17, 4.38, 23.41], [1.71, 7.42, 23.41], [1.18, 10.69, 23.41], [4.7, 1.11, 23.41], [4.12, 7.01, 23.41], [1.76, 4.79, 23.41], [0.15, 2.84, 25.34], [5.7, 8.99, 25.38], [2.78, 8.77, 25.33], [3.15, 3.13, 25.33], [1.42, 4.44, 25.44], [4.45, 7.33, 25.46], [1.5, 10.35, 25.45], [4.43, 1.43, 25.46], [5.87, 5.89, 25.66], [2.85, 0.09, 25.66], [5.81, 11.77, 25.82], [2.9, 5.94, 25.84], [1.63, 1.39, 27.43], [4.71, 10.2, 27.39], [4.18, 4.22, 27.36], [1.78, 7.35, 27.4], [1.32, 10.17, 27.57], [4.19, 1.77, 27.57], [4.24, 7.67, 27.56], [1.65, 4.14, 27.54], [5.65, 11.58, 29.81], [2.67, 6.16, 29.46], [5.7, 5.69, 29.87], [2.61, 0.3, 29.48], [4.46, 7.3, 29.61], [1.49, 4.4, 29.55], [4.42, 1.41, 29.62], [1.54, 10.31, 29.59], [0.06, 8.79, 29.8], [0.07, 2.86, 29.76], [3.12, 3.17, 29.9], [3.11, 9.04, 29.89], [1.54, 7.39, 43.45], [3.01, 4.44, 42.61], [0.04, 4.44, 42.62], [4.47, 7.39, 41.5], [1.53, 2.96, 40.37], [1.53, 5.93, 40.36], [4.47, 4.45, 39.19], [0.06, 7.4, 38.13], [3.0, 7.4, 38.13], [1.53, 4.44, 37.02], [4.47, 5.95, 35.89], [4.46, 3.06, 35.89], [1.52, 7.55, 35.06], [2.94, 4.57, 33.54], [0.13, 4.54, 33.6], [1.54, 7.37, 31.37], [4.56, 4.21, 30.99], [4.46, 7.43, 33.13], [1.54, 1.49, 43.45], [3.01, 10.35, 42.61], [0.04, 10.34, 42.62], [4.47, 1.49, 41.5], [1.53, 8.87, 40.37], [1.53, 0.02, 40.36], [4.47, 10.35, 39.19], [0.06, 1.49, 38.13], [3.0, 1.49, 38.13], [1.53, 10.35, 37.02], [4.47, 0.05, 35.89], [4.47, 8.97, 35.88], [1.52, 1.65, 35.07], [2.96, 10.46, 33.52], [0.15, 10.46, 33.59], [1.51, 1.5, 31.4], [4.6, 10.09, 30.99], [4.44, 1.54, 33.12]], "relaxed_positions_A": [[1.12, 1.36, 6.95], [4.75, 10.45, 6.96], [4.07, 4.54, 6.96], [1.8, 7.26, 6.97], [1.06, 10.87, 7.09], [4.81, 0.95, 7.09], [4.0, 6.84, 7.09], [1.88, 4.95, 7.09], [0.33, 2.7, 8.77], [5.56, 9.1, 8.76], [2.61, 8.61, 8.77], [3.27, 3.2, 8.77], [1.44, 4.42, 9.06], [4.43, 7.38, 9.05], [1.5, 10.32, 9.06], [4.38, 1.48, 9.06], [5.88, 5.9, 9.12], [2.94, 11.8, 9.13], [5.88, 11.8, 9.59], [2.94, 5.9, 9.59], [1.17, 1.44, 11.13], [4.7, 10.37, 11.13], [4.11, 4.47, 11.13], [1.76, 7.35, 11.13], [1.34, 9.96, 11.12], [4.55, 1.85, 11.12], [4.27, 7.75, 11.12], [1.61, 4.05, 11.12], [0.0, 0.0, 12.78], [2.94, 5.9, 12.78], [0.0, 5.9, 12.99], [2.94, 0.0, 12.99], [4.46, 7.37, 13.17], [1.42, 4.43, 13.17], [4.36, 1.47, 13.17], [1.52, 10.34, 13.17], [5.7, 8.99, 13.43], [0.18, 2.82, 13.43], [3.12, 3.09, 13.43], [2.76, 8.72, 13.43], [1.23, 1.52, 15.22], [4.65, 10.28, 15.22], [4.17, 4.38, 15.22], [1.71, 7.42, 15.22], [1.18, 10.69, 15.22], [4.7, 1.11, 15.22], [4.12, 7.01, 15.22], [1.76, 4.79, 15.22], [0.18, 2.82, 17.01], [5.7, 8.99, 17.01], [2.76, 8.72, 17.01], [3.12, 3.09, 17.01], [1.42, 4.43, 17.27], [4.46, 7.37, 17.27], [1.52, 10.34, 17.27], [4.36, 1.47, 17.27], [0.0, 5.9, 17.45], [2.94, 0.0, 17.45], [0.0, 0.0, 17.66], [2.94, 5.9, 17.66], [1.19, 1.45, 19.32], [4.69, 10.35, 19.32], [4.13, 4.45, 19.32], [1.75, 7.35, 19.32], [1.32, 9.95, 19.32], [4.56, 1.86, 19.32], [4.26, 7.76, 19.32], [1.62, 4.04, 19.32], [0.0, 0.0, 20.97], [2.94, 5.9, 20.97], [0.0, 5.9, 21.18], [2.94, 0.0, 21.18], [4.46, 7.37, 21.36], [1.42, 4.43, 21.36], [4.36, 1.47, 21.36], [1.52, 10.34, 21.36], [5.7, 8.99, 21.63], [0.18, 2.82, 21.63], [3.12, 3.09, 21.63], [2.76, 8.72, 21.63], [1.23, 1.52, 23.41], [4.65, 10.28, 23.41], [4.17, 4.38, 23.41], [1.71, 7.42, 23.41], [1.18, 10.69, 23.41], [4.7, 1.11, 23.41], [4.12, 7.01, 23.41], [1.76, 4.79, 23.41], [0.09, 2.91, 25.05], [5.84, 8.84, 25.06], [2.74, 8.66, 25.24], [3.19, 3.2, 25.32], [1.39, 4.42, 25.43], [4.46, 7.41, 25.45], [1.51, 10.32, 25.47], [4.38, 1.48, 25.49], [5.78, 5.83, 25.64], [2.98, -0.03, 25.61], [5.89, 11.81, 25.84], [2.86, 5.96, 25.71], [1.26, 1.34, 27.53], [4.52, 10.48, 27.45], [4.19, 4.42, 27.25], [1.73, 7.36, 27.28], [1.38, 9.94, 27.53], [4.66, 1.97, 27.52], [4.17, 7.33, 27.61], [1.56, 4.48, 27.59], [5.81, 11.69, 30.57], [2.79, 6.02, 29.88], [5.75, 5.82, 29.98], [2.94, -0.03, 30.2], [4.37, 7.39, 29.61], [1.47, 4.44, 29.56], [4.55, 1.2, 29.49], [1.34, 10.51, 29.5], [-0.1, 8.93, 29.93], [0.07, 2.91, 29.99], [3.02, 3.01, 29.89], [2.9, 8.97, 29.89], [1.49, 7.64, 43.66], [2.96, 4.69, 42.83], [-0.01, 4.69, 42.83], [4.42, 7.64, 41.71], [1.48, 3.21, 40.58], [1.48, 6.18, 40.58], [4.41, 4.69, 39.41], [0.01, 7.64, 38.34], [2.95, 7.64, 38.34], [1.48, 4.69, 37.23], [4.4, 6.14, 36.05], [4.42, 3.25, 36.09], [1.45, 7.63, 35.1], [2.9, 4.68, 33.61], [0.06, 4.69, 33.68], [1.44, 7.48, 31.3], [4.5, 4.12, 30.92], [4.37, 7.66, 33.25], [1.49, 1.74, 43.66], [2.96, 10.59, 42.83], [-0.01, 10.59, 42.83], [4.42, 1.74, 41.71], [1.48, 9.12, 40.58], [1.48, 0.27, 40.58], [4.41, 10.6, 39.41], [0.01, 1.74, 38.34], [2.95, 1.74, 38.34], [1.48, 10.6, 37.23], [4.42, 0.24, 36.11], [4.4, 9.13, 36.1], [1.48, 1.71, 35.15], [2.89, 10.57, 33.78], [0.03, 10.58, 33.73], [1.56, 1.56, 31.4], [4.27, 10.24, 30.96], [4.45, 1.76, 33.38]], "largest_force_eV_per_A": 0.066}, "notes_on_the_results": {"warnings": ["The slab of PbZrO₃ carries a field, by which its levels are put 0.15 eV lower at the interface than in its middle. The values are less sure for that.", "A negative barrier's size isn't reliable, since the edges were corrected after the charge had settled, and the k-mesh misses the band's extremum. It means that there is little or no barrier, and that the other is about the gap.", "The joined cell has rearranged, moving an atom of O in PbZrO₃ by 1.4 Å and an atom of Mg in NdMg₂ by 3.7 Å, and another search could end elsewhere."]}, "run_times": ["structure search with the learned potential PET-MAD and D3 (156 atoms): 652 s on 16 vCPUs (AMD EPYC).", "r²SCAN+rVV10 potentials and edges of a bulk crystal in our DFT code (40 atoms): 16 s on 16 vCPUs (Intel Xeon).", "HSE06 band edges of a bulk crystal in our DFT code (40 atoms): 50 s on 60 vCPUs (AMD EPYC).", "r²SCAN+rVV10 relaxation of a slab in our DFT code, 8 runs (36 to 156 atoms): 60 to 2,092 s each on 16 vCPUs (AMD EPYC, Intel Xeon).", "r²SCAN+rVV10 single point of a slab in our DFT code, 3 runs (156 atoms): 252 to 321 s each on 60 vCPUs (AMD EPYC, Intel Xeon).", "r²SCAN+rVV10 single point of a slab in our DFT code, 4 runs (36 to 120 atoms): 61 to 384 s each on 16 vCPUs (AMD EPYC)."]}